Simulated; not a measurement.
{"reaction": "Rh(CH2CHCH2)(CO) + SiHCl3 → RhH(CH2CHCH2)(SiCl3)(CO)", "what": "Oxidative addition in the gas: the metal inserts into the Si–H bond of SiHCl3.", "abbreviations": {"CH2CHCH2": "allyl"}, "about": "One reaction of two uncharged molecules in the gas. The first is a precursor for atomic layer or chemical vapour deposition, a fragment of one or the product of its earlier exchanges, and the other a co-reactant, etchant, by-product or radical that it may meet. Such reactions run where doses overlap, and are only analogues of those on a surface. The reaction was listed by rule, so the same pair may react faster in another way, and its molecules may never have been made. Each is taken as a monomer, though some, such as BH3 and many of Al's, dimerise. Formulas show which atoms are joined, and no multiple bonds.", "method": {"program": "PySCF 2.15.1, in Gaussian basis sets with density fitting. Elements beyond Kr have scalar-relativistic core potentials, and lighter ones no relativity.", "search": "The learned potential OrbMol-v2 searched each molecule's shapes, conformers and spins. It sought the path from random guesses with the bonds half made, and by drawing the free molecules together, and followed each saddle down on both sides. Isomers of one complex are taken to interconvert freely.", "structures": "The lowest few forms of each molecule and the lowest path's saddles were relaxed in ωB97X-D3(BJ), in def2-TZVP with def2-SVP on C and H. So were that path's intermediates, and the reactants' complex and the deepest one where the potential binds them by over 34 kJ/mol, in one whole spin. That functional also gave the harmonic vibrations (by finite differences), the dipoles, the Mayer bond orders and the Hirshfeld charges, whose free atoms are spherical, spin-restricted Hartree–Fock ones.", "energies": "Single points on those structures in def2-TZVPD, with no counterpoise correction. ωB97M-V is the main method, and each molecule has the spin that is lowest in it. Open shells are unrestricted, and so is a singlet saddle, pair's complex or molecule with a partly filled d shell, where ωB97X-D3(BJ) finds that lower. Those states were tested for stability only in that functional, from which the others start. The d⁰ molecules of Cr, Ru and Os were tested too, unless a doubt says otherwise, but are taken as open shells only where all four functionals prefer that by 8 kJ/mol or more, since exact exchange favours it. Other singlet molecules are restricted and untested. r²SCAN has no exact exchange, and usually puts barriers too low. Spin–orbit coupling is left out, but for the levels of free O, OH and halogen atoms, which are from separate first-order PBE0 runs in our DFT code.", "CCSD(T)": "On restricted Hartree–Fock orbitals with a frozen core, in def2-TZVPP, plus MP2's change on going to def2-QZVPP. It isn't extrapolated to a complete basis. Transition metals' outer s and p shells, and the d shells of Ga to Br and In to I, are correlated in these valence bases with no counterpoise correction, which overbinds their saddles and complexes (by up to 26 kJ/mol, or 39%, in a few tests in MP2).", "thermal_terms": "Ideal gases at 1 bar, of rigid rotors with unscaled harmonic vibrations, each in one conformer. The entropy of modes under about 100 cm⁻¹ is damped by Grimme's formula. All the methods share these terms.", "rates": "Transition-state theory from the free reactants over each saddle, with Eckart's tunnelling. That is in series with their meeting, as hard spheres 5 Å across, and with the products' parting, by detailed balance with such a meeting (or for a single product, with its falling apart at kT/h). They're forward rates, in the limit of high pressure, with any complex in a steady state. An error of 10 kJ/mol changes one eightfold at 300 °C. The shared entropies' error can be tenfold too, and isn't in the spread."}, "known_errors": ["Against measurements on small molecules, ωB97M-V missed three of our five marks. Its reaction enthalpies are off by 7 kJ/mol on average (8%) in 27 cases with no transition metal, which passed, and by 20 (24%) in 14 with one, which missed. Its 16 rates of abstraction are off threefold on average, which passed. Its 12 other rates are off twentyfold, and their changes between like cases by 106%, which missed. The worst are its only two of transition metals: Ti(NMe2)4 with NH3 is ten million times too slow, for no known reason, and Fe(CO)4 with H2, which changes spin, 20,000 times too fast. Its 20 activation energies are off by 7 kJ/mol (42%), which missed. In that order CCSD(T), which lacks that Ti case, is off by 6%, 16%, elevenfold, eightfold and 21%. Four more cases have no calculated rate. Nearly all the rates are of silanes and germanes, and none is of Mo, W, Ru, Rh or Ir, nor of an exchange between centres, a silylation, an addition to an oxo or a transfer of O.", "In 47 random cases with a rate, most of them small, a separate search from other random starts gave one over ten times higher in 1 (2%), by 300,000 times, and over ten times lower in 2.", "DFT refines only the potential's lowest saddle for a stage, unless that fails. "], "molecules": {"Rh(CH2CHCH2)(CO)": {"spin": "singlet", "charges_e": ["Rh +0.19"], "dipole_D": 1.87, "symmetry_number": 1}, "SiHCl3": {"spin": "singlet", "reacting_bonds": ["Si–H 1.47 Å, order 0.94"], "charges_e": ["Si +0.35"], "dipole_D": 0.83, "symmetry_number": 3}, "RhH(CH2CHCH2)(SiCl3)(CO)": {"spin": "singlet", "reacting_bonds": ["Rh–Si 2.24 Å, order 0.92", "Rh–H 1.61 Å, order 0.61"], "charges_e": ["Rh +0.20"], "dipole_D": 4.47, "symmetry_number": 1}}, "the_parted_bond_in_the_product": "Si–H 1.86 Å, order 0.36", "reaction_enthalpy_at_298_K_kJ_mol": {"ωB97M-V": -157.1, "PW6B95-D3(BJ)": -147.5, "PBE0-D3(BJ)": -159.9, "r²SCAN-D4": -167.6, "CCSD(T)": -160.5, "range": "20.1 kJ/mol, 13% of their mean size", "signs": "agree"}, "of_which_zero_point_kJ_mol": 3.4, "reaction_entropy_at_298_K_J_mol_K": -178.7, "ωB97M-V_reaction_free_energy_at_1_bar_kJ_mol": {"100 °C": -89.7, "200 °C": -71.1, "300 °C": -52.5, "400 °C": -34.1}, "paths": [{"whole_spin": "singlet", "tries": 80, "path": "The lowest found. A lower one may exist.", "stages": [{"no_barrier": "On the potential the free reactants can fall together into the product with no barrier. ωB97X-D3(BJ) single points at 23 places on that approach, from +3 to -180 kJ/mol over those molecules in their lowest spins, show none over 4 kJ/mol, though one between two of them wouldn't show, and that functional and basis tend to bind more than ωB97M-V does."}], "lowest_complexes_found": [{"what": "the reactants' complex", "enthalpy_over_the_free_reactants_at_298_K_kJ_mol": {"ωB97M-V": -104.6, "PW6B95-D3(BJ)": -101.6, "PBE0-D3(BJ)": -106.9, "r²SCAN-D4": -117.4, "range": "15.8 kJ/mol, 15% of their mean size", "signs": "agree"}, "entropy_at_298_K_J_mol_K": -178.4, "parting": ["Si–H 1.47 Å, order 0.95"], "forming": ["Rh–Si 2.25 Å, order 0.93", "Rh–H 3.24 Å, order 0.00"], "other_bonds_between_the_two": ["Rh–Cl 2.34 Å, order 0.75"], "charge_on_the_first_reactants_atoms_e": 0.35}]}], "rates": {"no_saddle": "The methods enter only by the reaction's free energy, so their agreement says nothing of the rate's error.", "°C": [100, 200, 300, 400], "log10_rate_constant_cm3_per_molecule_and_s": {"hard spheres": [-9.6, -9.5, -9.5, -9.5]}, "ωB97M-V_log10_chance_per_collision": [0.0, 0.0, 0.0, 0.0], "ωB97M-V_limited_at_300_°C_by": "the reactants' meeting, so this is only a ceiling, and the need to line up can make the real rate far lower"}, "doubts": ["A single product has to lose its energy in collisions, so at a reactor's low pressure the rate can be far lower, or the product may fall apart in another way."], "notes_on_the_results": {"doubts": ["In the product the parted bond is only 0.39 Å longer than it was, so some of it remains, as a bridge or as in a σ complex."]}, "run_times": ["search over shapes, conformers and spins, with the learned potential OrbMol-v2, 3 runs (5 to 16 atoms): 15 to 62 s each on 4 vCPUs (AMD EPYC, Intel Xeon).", "ωB97X-D3(BJ) relaxations and vibrations, and single points in four functionals, in PySCF, 2 runs (5 to 11 atoms): 83 to 436 s each on 8 vCPUs (AMD EPYC, Intel Xeon).", "ωB97X-D3(BJ) relaxations and vibrations, and single points in four functionals, in PySCF (16 atoms): 2,242 s on 16 vCPUs (AMD EPYC).", "search for a reaction's path, with the learned potential OrbMol-v2 (16 atoms): 473 s on 16 vCPUs (AMD EPYC).", "ωB97X-D3(BJ) single points along a path, in PySCF (16 atoms): 1,436 s on 16 vCPUs (AMD EPYC).", "ωB97X-D3(BJ) relaxation of a complex, its vibrations, and single points in four functionals, in PySCF (16 atoms): 2,530 s on 16 vCPUs (AMD EPYC).", "CCSD(T) in a triple-zeta basis, and MP2 in that and a quadruple-zeta one, in PySCF (11 atoms): 1,303 s on 16 vCPUs (AMD EPYC).", "CCSD(T) in a triple-zeta basis, and MP2 in that and a quadruple-zeta one, in PySCF (5 atoms): 143 s on 4 vCPUs (AMD EPYC).", "CCSD(T) in a triple-zeta basis, and MP2 in that and a quadruple-zeta one, in PySCF (16 atoms): 13,927 s on 32 vCPUs (Intel Xeon)."]}